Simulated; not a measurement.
{"series": "Whole layers on Ag(110)", "what_changes": "the metal", "about": "These values are gathered from the members' own records, and the series may have further members that aren't given here. A pair of members is compared in the methods that have both. The methods disagree on it if two put it in opposite orders, each by more than any stated margin, and it's otherwise too close to tell if one is within that margin. Signs are counted likewise. A percentage is null where the mean size is within the margin. Agreement between methods doesn't show that they're right.", "quantities": [{"quantity": "layer 1's energy per atom over the bulk metal, in eV", "methods_and_checks": ["Slab DFT in our DFT code, on pseudomorphic layers in the face's smallest cell, whose stacking r²SCAN+rVV10 chose and each method relaxed (VASP's values are single points). A negative first layer wets. This method missed our own mark against measurements. In r²SCAN+rVV10 the first layer's sign gave the observed growth in 29 of 35 pairs, and wrongly said 'wets' in 1 and 'does not wet' in 5, while guessing that metals alone are wetted gets 29. Most of the latter misses are cobalt's. Real growth needn't be in equilibrium, and no nitride or carbide was among those pairs. On twelve of their own faces, metals' layers, which should be zero, were within 0.04 eV of it (about 1% of their cohesive energies). The smallest cell can hold a layer that isn't stable. "], "members": [{"member": "Al", "r²SCAN+rVV10": -0.13, "PBEsol": -0.23, "rev-vdW-DF2": -0.18, "RPBE": 0.05}, {"member": "Au", "r²SCAN+rVV10": -0.12, "PBEsol": -0.08, "rev-vdW-DF2": -0.09, "RPBE": -0.12}, {"member": "Co", "note": "Its own record lists doubts.", "r²SCAN+rVV10": 1.29, "PBEsol": 1.81, "rev-vdW-DF2": 1.73, "RPBE": 1.62}, {"member": "Cu", "note": "Its own record lists doubts.", "r²SCAN+rVV10": 0.53, "PBEsol": 0.48, "rev-vdW-DF2": 0.43, "RPBE": 0.48}, {"member": "Fe", "note": "Its own record lists doubts.", "r²SCAN+rVV10": 1.45, "PBEsol": 1.68, "rev-vdW-DF2": 1.63, "RPBE": 1.58}, {"member": "Ir", "note": "Its own record lists doubts.", "r²SCAN+rVV10": 2.39, "PBEsol": 2.42, "rev-vdW-DF2": 2.34, "RPBE": 2.32}, {"member": "Nb", "note": "Its own record lists doubts.", "r²SCAN+rVV10": 2.05, "PBEsol": 1.97, "rev-vdW-DF2": 2.03, "RPBE": 2.22}, {"member": "Ni", "note": "Its own record lists doubts.", "r²SCAN+rVV10": 1.23, "PBEsol": 1.22, "rev-vdW-DF2": 1.16, "RPBE": 1.19}, {"member": "Os", "note": "Its own record lists doubts.", "r²SCAN+rVV10": 3.64, "PBEsol": 3.7, "rev-vdW-DF2": 3.63, "RPBE": 3.63}, {"member": "Pd", "note": "Its own record lists doubts.", "r²SCAN+rVV10": 0.27, "PBEsol": 0.33, "rev-vdW-DF2": 0.31, "RPBE": 0.25}, {"member": "Pt", "note": "Its own record lists doubts.", "r²SCAN+rVV10": 0.71, "PBEsol": 0.78, "rev-vdW-DF2": 0.73, "RPBE": 0.68}, {"member": "Re", "r²SCAN+rVV10": 3.87, "PBEsol": 3.85, "rev-vdW-DF2": 3.83, "RPBE": 3.92}, {"member": "Rh", "r²SCAN+rVV10": 1.51, "PBEsol": 1.61, "rev-vdW-DF2": 1.55, "RPBE": 1.48}, {"member": "Ru", "note": "Its own record lists doubts.", "r²SCAN+rVV10": 2.43, "PBEsol": 2.72, "rev-vdW-DF2": 2.64, "RPBE": 2.54}, {"member": "Ti", "r²SCAN+rVV10": 0.94, "PBEsol": 0.97, "rev-vdW-DF2": 1.02, "RPBE": 1.17}, {"member": "W", "r²SCAN+rVV10": 3.89, "PBEsol": 3.63, "rev-vdW-DF2": 3.66, "RPBE": 3.86}, {"member": "Zn", "note": "Its own record lists doubts.", "r²SCAN+rVV10": -0.14, "PBEsol": -0.2, "rev-vdW-DF2": -0.2, "RPBE": -0.09}], "agreement": {"margin": 0.04, "PBEsol against r²SCAN+rVV10": {"on_each_member's_sign": {"agree": 17, "disagree": 0}, "on_each_pair's_order": {"agree": 127, "disagree": 4, "too_close_to_tell": 5}, "mean_difference": 0.05, "mean_absolute_difference_as_percent_of_the_mean_size": 7.6, "mean_absolute_difference_in_changes_between_members_as_percent_of_their_mean_size": 11.7}, "rev-vdW-DF2 against r²SCAN+rVV10": {"on_each_member's_sign": {"agree": 17, "disagree": 0}, "on_each_pair's_order": {"agree": 127, "disagree": 3, "too_close_to_tell": 6}, "mean_difference": 0.0241, "mean_absolute_difference_as_percent_of_the_mean_size": 6.3, "mean_absolute_difference_in_changes_between_members_as_percent_of_their_mean_size": 9.9}, "RPBE against r²SCAN+rVV10": {"on_each_member's_sign": {"agree": 16, "disagree": 1}, "on_each_pair's_order": {"agree": 127, "disagree": 2, "too_close_to_tell": 7}, "mean_difference": 0.0571, "mean_absolute_difference_as_percent_of_the_mean_size": 5.8, "mean_absolute_difference_in_changes_between_members_as_percent_of_their_mean_size": 8.2}}}, {"quantity": "layer 2's energy per atom over the bulk metal, in eV", "methods_and_checks": ["Slab DFT in our DFT code, on pseudomorphic layers in the face's smallest cell, whose stacking r²SCAN+rVV10 chose and each method relaxed (VASP's values are single points). A negative first layer wets. This method missed our own mark against measurements. In r²SCAN+rVV10 the first layer's sign gave the observed growth in 29 of 35 pairs, and wrongly said 'wets' in 1 and 'does not wet' in 5, while guessing that metals alone are wetted gets 29. Most of the latter misses are cobalt's. Real growth needn't be in equilibrium, and no nitride or carbide was among those pairs. On twelve of their own faces, metals' layers, which should be zero, were within 0.04 eV of it (about 1% of their cohesive energies). The smallest cell can hold a layer that isn't stable. "], "members": [{"member": "Al", "r²SCAN+rVV10": 0.04, "PBEsol": 0.03, "rev-vdW-DF2": 0.02, "RPBE": 0.09}, {"member": "Au", "r²SCAN+rVV10": 0.02, "PBEsol": -0.01, "rev-vdW-DF2": 0.01, "RPBE": 0.0}, {"member": "Co", "note": "In r²SCAN+rVV10's stack of 2, the two layers differ in height by only 0.52 Å, and so are really one denser, buckled layer. The misfit strain of the open face doesn't describe it, and an energy that uses this stack includes that change of structure. Its own record lists doubts.", "r²SCAN+rVV10": 0.65, "PBEsol": 0.55, "rev-vdW-DF2": 0.54, "RPBE": 0.6}, {"member": "Cu", "note": "In r²SCAN+rVV10's stack of 2, the two layers differ in height by only 0.44 Å, and so are really one denser, buckled layer. The misfit strain of the open face doesn't describe it, and an energy that uses this stack includes that change of structure. Its own record lists doubts.", "r²SCAN+rVV10": 0.34, "PBEsol": 0.33, "rev-vdW-DF2": 0.29, "RPBE": 0.28}, {"member": "Fe", "note": "In r²SCAN+rVV10's stack of 2, the two layers differ in height by only 0.58 Å, and so are really one denser, buckled layer. The misfit strain of the open face doesn't describe it, and an energy that uses this stack includes that change of structure. Its own record lists doubts.", "r²SCAN+rVV10": 0.54, "PBEsol": 0.56, "rev-vdW-DF2": 0.52, "RPBE": 0.49}, {"member": "Ir", "note": "Its own record lists doubts.", "r²SCAN+rVV10": -0.48, "PBEsol": -0.54, "rev-vdW-DF2": -0.47, "RPBE": -0.33}, {"member": "Nb", "note": "Its own record lists doubts.", "r²SCAN+rVV10": -0.23, "PBEsol": -0.2, "rev-vdW-DF2": -0.2, "RPBE": -0.21}, {"member": "Ni", "note": "In r²SCAN+rVV10's stack of 2, the two layers differ in height by only 0.27 Å, and so are really one denser, buckled layer. The misfit strain of the open face doesn't describe it, and an energy that uses this stack includes that change of structure. Its own record lists doubts.", "r²SCAN+rVV10": 0.64, "PBEsol": 0.62, "rev-vdW-DF2": 0.58, "RPBE": 0.58}, {"member": "Os", "note": "Its own record lists doubts.", "r²SCAN+rVV10": -0.48, "PBEsol": -0.67, "rev-vdW-DF2": -0.57, "RPBE": -0.33}, {"member": "Pd", "note": "Its own record lists doubts.", "r²SCAN+rVV10": 0.18, "PBEsol": 0.15, "rev-vdW-DF2": 0.16, "RPBE": 0.18}, {"member": "Pt", "note": "In r²SCAN+rVV10's stack of 2, the two layers differ in height by only 0.59 Å, and so are really one denser, buckled layer. The misfit strain of the open face doesn't describe it, and an energy that uses this stack includes that change of structure. Its own record lists doubts.", "r²SCAN+rVV10": -0.13, "PBEsol": -0.13, "rev-vdW-DF2": -0.11, "RPBE": -0.19}, {"member": "Re", "r²SCAN+rVV10": -0.83, "PBEsol": -0.89, "rev-vdW-DF2": -0.86, "RPBE": -0.72}, {"member": "Rh", "r²SCAN+rVV10": 0.07, "PBEsol": 0.04, "rev-vdW-DF2": 0.09, "RPBE": 0.19}, {"member": "Ru", "note": "Its own record lists doubts.", "r²SCAN+rVV10": 0.25, "PBEsol": -0.05, "rev-vdW-DF2": 0.05, "RPBE": 0.18}, {"member": "Ti", "r²SCAN+rVV10": 0.14, "PBEsol": 0.03, "rev-vdW-DF2": 0.06, "RPBE": 0.12}, {"member": "W", "r²SCAN+rVV10": -0.45, "PBEsol": -0.47, "rev-vdW-DF2": -0.48, "RPBE": -0.4}, {"member": "Zn", "note": "In r²SCAN+rVV10's stack of 2, the two layers differ in height by only 0.40 Å, and so are really one denser, buckled layer. The misfit strain of the open face doesn't describe it, and an energy that uses this stack includes that change of structure. Its own record lists doubts.", "r²SCAN+rVV10": 0.07, "PBEsol": 0.11, "rev-vdW-DF2": 0.1, "RPBE": 0.09}], "agreement": {"margin": 0.04, "PBEsol against r²SCAN+rVV10": {"on_each_member's_sign": {"agree": 12, "disagree": 1, "too_close_to_tell": 4}, "on_each_pair's_order": {"agree": 115, "disagree": 6, "too_close_to_tell": 15}, "mean_difference": -0.0518, "mean_absolute_difference_as_percent_of_the_mean_size": 19.1, "mean_absolute_difference_in_changes_between_members_as_percent_of_their_mean_size": 18.0}, "rev-vdW-DF2 against r²SCAN+rVV10": {"on_each_member's_sign": {"agree": 15, "disagree": 0, "too_close_to_tell": 2}, "on_each_pair's_order": {"agree": 117, "disagree": 2, "too_close_to_tell": 17}, "mean_difference": -0.0359, "mean_absolute_difference_as_percent_of_the_mean_size": 15.0, "mean_absolute_difference_in_changes_between_members_as_percent_of_their_mean_size": 13.4}, "RPBE against r²SCAN+rVV10": {"on_each_member's_sign": {"agree": 15, "disagree": 0, "too_close_to_tell": 2}, "on_each_pair's_order": {"agree": 120, "disagree": 1, "too_close_to_tell": 15}, "mean_difference": 0.0165, "mean_absolute_difference_as_percent_of_the_mean_size": 19.1, "mean_absolute_difference_in_changes_between_members_as_percent_of_their_mean_size": 18.2}}}, {"quantity": "the first layer buried under the substrate's top one, over lying on it, in eV per atom", "methods_and_checks": ["Slab DFT in our DFT code, on pseudomorphic layers in the face's smallest cell, whose stacking r²SCAN+rVV10 chose and each method relaxed (VASP's values are single points). A negative first layer wets. This method missed our own mark against measurements. In r²SCAN+rVV10 the first layer's sign gave the observed growth in 29 of 35 pairs, and wrongly said 'wets' in 1 and 'does not wet' in 5, while guessing that metals alone are wetted gets 29. Most of the latter misses are cobalt's. Real growth needn't be in equilibrium, and no nitride or carbide was among those pairs. On twelve of their own faces, metals' layers, which should be zero, were within 0.04 eV of it (about 1% of their cohesive energies). The smallest cell can hold a layer that isn't stable. "], "members": [{"member": "Al", "r²SCAN+rVV10": 0.0, "PBEsol": -0.06, "rev-vdW-DF2": -0.03, "RPBE": -0.17}, {"member": "Au", "r²SCAN+rVV10": -0.08, "PBEsol": -0.09, "rev-vdW-DF2": -0.07, "RPBE": -0.05}, {"member": "Co", "note": "Its own record lists doubts.", "r²SCAN+rVV10": -0.15, "PBEsol": -0.25, "rev-vdW-DF2": -0.22, "RPBE": -0.21}, {"member": "Cu", "note": "Its own record lists doubts.", "r²SCAN+rVV10": -0.02, "PBEsol": -0.03, "rev-vdW-DF2": -0.02, "RPBE": -0.05}, {"member": "Fe", "note": "Its own record lists doubts.", "r²SCAN+rVV10": -0.21, "PBEsol": -0.28, "rev-vdW-DF2": -0.27, "RPBE": -0.3}, {"member": "Ir", "note": "Its own record lists doubts.", "r²SCAN+rVV10": -0.76, "PBEsol": -0.81, "rev-vdW-DF2": -0.75, "RPBE": -0.65}, {"member": "Nb", "note": "Its own record lists doubts.", "r²SCAN+rVV10": -0.73, "PBEsol": -0.84, "rev-vdW-DF2": -0.84, "RPBE": -0.86}, {"member": "Ni", "note": "Its own record lists doubts.", "r²SCAN+rVV10": -0.14, "PBEsol": -0.22, "rev-vdW-DF2": -0.2, "RPBE": -0.2}, {"member": "Os", "note": "Its own record lists doubts.", "r²SCAN+rVV10": -0.77, "PBEsol": -0.92, "rev-vdW-DF2": -0.83, "RPBE": -0.7, "r²SCAN+rVV10 in VASP": -0.78}, {"member": "Pd", "note": "Its own record lists doubts.", "r²SCAN+rVV10": -0.37, "PBEsol": -0.38, "rev-vdW-DF2": -0.37, "RPBE": -0.31}, {"member": "Pt", "note": "Its own record lists doubts.", "r²SCAN+rVV10": -0.61, "PBEsol": -0.61, "rev-vdW-DF2": -0.57, "RPBE": -0.5}, {"member": "Re", "r²SCAN+rVV10": -0.83, "PBEsol": -0.99, "rev-vdW-DF2": -0.91, "RPBE": -0.82}, {"member": "Rh", "r²SCAN+rVV10": -0.55, "PBEsol": -0.59, "rev-vdW-DF2": -0.56, "RPBE": -0.49}, {"member": "Ru", "note": "Its own record lists doubts.", "r²SCAN+rVV10": -0.57, "PBEsol": -0.66, "rev-vdW-DF2": -0.62, "RPBE": -0.56}, {"member": "Ti", "r²SCAN+rVV10": -0.43, "PBEsol": -0.55, "rev-vdW-DF2": -0.57, "RPBE": -0.6}, {"member": "W", "r²SCAN+rVV10": -0.95, "PBEsol": -1.05, "rev-vdW-DF2": -0.98, "RPBE": -0.93}, {"member": "Zn", "note": "Its own record lists doubts.", "r²SCAN+rVV10": 0.12, "PBEsol": 0.11, "rev-vdW-DF2": 0.12, "RPBE": 0.05}], "agreement": {"margin": 0.04, "PBEsol against r²SCAN+rVV10": {"on_each_member's_sign": {"agree": 15, "disagree": 0, "too_close_to_tell": 2}, "on_each_pair's_order": {"agree": 125, "disagree": 0, "too_close_to_tell": 11}, "mean_difference": -0.0688, "mean_absolute_difference_as_percent_of_the_mean_size": 16.0, "mean_absolute_difference_in_changes_between_members_as_percent_of_their_mean_size": 15.1}, "rev-vdW-DF2 against r²SCAN+rVV10": {"on_each_member's_sign": {"agree": 15, "disagree": 0, "too_close_to_tell": 2}, "on_each_pair's_order": {"agree": 125, "disagree": 0, "too_close_to_tell": 11}, "mean_difference": -0.0376, "mean_absolute_difference_as_percent_of_the_mean_size": 10.4, "mean_absolute_difference_in_changes_between_members_as_percent_of_their_mean_size": 13.8}, "RPBE against r²SCAN+rVV10": {"on_each_member's_sign": {"agree": 15, "disagree": 0, "too_close_to_tell": 2}, "on_each_pair's_order": {"agree": 119, "disagree": 3, "too_close_to_tell": 14}, "mean_difference": -0.0176, "mean_absolute_difference_as_percent_of_the_mean_size": 17.3, "mean_absolute_difference_in_changes_between_members_as_percent_of_their_mean_size": 26.5}}}]}